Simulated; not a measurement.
{"reaction": "WCl6 + CH3CH(CH3)OH → W(CH3CH(CH3)O)Cl5 + HCl", "what": "Protolysis in the gas: the CH3CH(CH3)O of CH3CH(CH3)OH takes the place of Cl on W, and that leaves with its H.", "abbreviations": {"CH3CH(CH3)O": "isopropoxide"}, "about": "One reaction of two uncharged molecules in the gas. The first is a precursor for atomic layer or chemical vapour deposition, a fragment of one or the product of its earlier exchanges, and the other a co-reactant, etchant, by-product or radical that it may meet. Such reactions run where doses overlap, and are only analogues of those on a surface. The reaction was listed by rule, so the same pair may react faster in another way, and its molecules may never have been made. Each is taken as a monomer, though some, such as BH3 and many of Al's, dimerise. Formulas show which atoms are joined, and no multiple bonds.", "method": {"program": "PySCF 2.15.1, in Gaussian basis sets with density fitting. Elements beyond Kr have scalar-relativistic core potentials, and lighter ones no relativity.", "search": "The learned potential OrbMol-v2 searched each molecule's shapes, conformers and spins. It sought the path from random guesses with the bonds half made, and by drawing the free molecules together, and followed each saddle down on both sides. Isomers of one complex are taken to interconvert freely.", "structures": "The lowest few forms of each molecule and the lowest path's saddles were relaxed in ωB97X-D3(BJ), in def2-TZVP with def2-SVP on C and H. So were that path's intermediates, and the reactants' complex and the deepest one where the potential binds them by over 34 kJ/mol, in one whole spin. That functional also gave the harmonic vibrations (by finite differences), the dipoles, the Mayer bond orders and the Hirshfeld charges, whose free atoms are spherical, spin-restricted Hartree–Fock ones. A structure that is marked as repeated is ωB97X-V's instead, as are its vibrations.", "energies": "Single points on those structures in def2-TZVPD, with no counterpoise correction. ωB97M-V is the main method, and each molecule has the spin that is lowest in it. Open shells are unrestricted, and so is a singlet saddle, pair's complex or molecule with a partly filled d shell, where ωB97X-D3(BJ) finds that lower. Those states were tested for stability only in that functional, from which the others start. The d⁰ molecules of Cr, Ru and Os were tested too, unless a doubt says otherwise, but are taken as open shells only where all four functionals prefer that by 8 kJ/mol or more, since exact exchange favours it. Other singlet molecules are restricted and untested. r²SCAN has no exact exchange, and usually puts barriers too low. Spin–orbit coupling is left out, but for the levels of free O, OH and halogen atoms, which are from separate first-order PBE0 runs in our DFT code.", "thermal_terms": "Ideal gases at 1 bar, of rigid rotors with unscaled harmonic vibrations, each in one conformer. The entropy of modes under about 100 cm⁻¹ is damped by Grimme's formula. All the methods share these terms.", "rates": "Transition-state theory from the free reactants over each saddle, with Eckart's tunnelling. That is in series with their meeting, as hard spheres 5 Å across, and with the products' parting, by detailed balance with such a meeting (or for a single product, with its falling apart at kT/h). They're forward rates, in the limit of high pressure, with any complex in a steady state. An error of 10 kJ/mol changes one eightfold at 300 °C. The shared entropies' error can be tenfold too, and isn't in the spread."}, "known_errors": ["Against measurements on small molecules, ωB97M-V missed three of our five marks. Its reaction enthalpies are off by 7 kJ/mol on average (8%) in 27 cases with no transition metal, which passed, and by 20 (24%) in 14 with one, which missed. Its 16 rates of abstraction are off threefold on average, which passed. Its 12 other rates are off twentyfold, and their changes between like cases by 106%, which missed. The worst are its only two of transition metals: Ti(NMe2)4 with NH3 is ten million times too slow, for no known reason, and Fe(CO)4 with H2, which changes spin, 20,000 times too fast. Its 20 activation energies are off by 7 kJ/mol (42%), which missed. In that order CCSD(T), which lacks that Ti case, is off by 6%, 16%, elevenfold, eightfold and 21%. Four more cases have no calculated rate. Nearly all the rates are of silanes and germanes, and none is of Mo, W, Ru, Rh or Ir, nor of an exchange between centres, a silylation, an addition to an oxo or a transfer of O.", "In 47 random cases with a rate, most of them small, a separate search from other random starts gave one over ten times higher in 1 (2%), by 300,000 times, and over ten times lower in 2.", "DFT refines only the potential's lowest saddle for a stage, unless that fails. "], "molecules": {"WCl6": {"spin": "singlet", "reacting_bonds": ["W–Cl 2.27 Å, order 1.17"], "charges_e": ["W +0.57"], "dipole_D": 0.01, "symmetry_number": 24}, "CH3CH(CH3)OH": {"spin": "singlet", "reacting_bonds": ["H–O 0.96 Å, order 0.98"], "dipole_D": 1.7, "symmetry_number": 1}, "W(CH3CH(CH3)O)Cl5": {"spin": "singlet", "reacting_bonds": ["W–O 1.79 Å, order 1.36"], "charges_e": ["W +0.62"], "dipole_D": 5.31, "symmetry_number": 1}, "HCl": {"spin": "singlet", "reacting_bonds": ["H–Cl 1.28 Å, order 0.99"], "dipole_D": 1.26, "symmetry_number": 1}}, "reaction_enthalpy_at_298_K_kJ_mol": {"ωB97M-V": -74.9, "PW6B95-D3(BJ)": -63.2, "PBE0-D3(BJ)": -62.9, "r²SCAN-D4": -64.3, "range": "12.0 kJ/mol, 18% of their mean size", "signs": "agree"}, "of_which_zero_point_kJ_mol": -10.0, "reaction_entropy_at_298_K_J_mol_K": -1.3, "ωB97M-V_reaction_free_energy_at_1_bar_kJ_mol": {"100 °C": -73.8, "200 °C": -72.9, "300 °C": -72.0, "400 °C": -71.1}, "paths": [{"whole_spin": "singlet", "tries": 160, "path": "The lowest found. A lower one may exist.", "stages": [{"repeated": "So it was repeated in ωB97X-V, which gave any structure and vibrations here. ", "saddle_between": "the reactants' complex and the products' complex, by descents on the potential, whose saddle is like this one", "imaginary_mode_cm-1": "745i", "enthalpy_over_the_free_reactants_at_298_K_kJ_mol": {"ωB97M-V": 54.4, "PW6B95-D3(BJ)": 63.2, "PBE0-D3(BJ)": 60.6, "r²SCAN-D4": 53.8, "range": "9.4 kJ/mol, 16% of their mean size", "signs": "agree"}, "of_which_zero_point_kJ_mol": -9.5, "entropy_at_298_K_J_mol_K": -170.2, "parting": ["W–Cl 3.05 Å, order 0.43", "H–O 1.18 Å, order 0.42"], "forming": ["W–O 2.02 Å, order 0.74", "H–Cl 1.54 Å, order 0.53"], "charge_on_the_first_reactants_atoms_e": -0.11, "structure_Å": "W 0.00 0.00 0.00; Cl -2.28 -0.36 0.05; Cl -0.67 0.90 -2.00; Cl 2.48 1.08 -1.42; Cl 0.09 2.09 0.84; Cl 0.52 -1.92 -1.11; Cl -0.39 -0.99 2.08; C 3.76 -1.70 0.55; H 4.47 -0.86 0.42; H 4.30 -2.54 1.02; H 3.41 -2.02 -0.44; C 2.60 -1.29 1.45; H 1.90 -2.13 1.56; C 3.04 -0.77 2.81; H 2.17 -0.47 3.41; H 3.59 -1.56 3.35; H 3.71 0.10 2.69; O 1.85 -0.23 0.78; H 2.43 0.34 -0.07"}]}], "rates": {"°C": [100, 200, 300, 400], "log10_rate_constant_cm3_per_molecule_and_s": {"ωB97M-V": [-22.8, -21.2, -20.0, -19.2], "PW6B95-D3(BJ)": [-24.1, -22.1, -20.8, -19.9], "PBE0-D3(BJ)": [-23.7, -21.9, -20.6, -19.7], "r²SCAN-D4": [-22.8, -21.1, -20.0, -19.2], "range": [1.3, 1.0, 0.8, 0.7]}, "ωB97M-V_log10_chance_per_collision": [-13.3, -11.7, -10.6, -9.8], "ωB97M-V_limited_at_300_°C_by": "a saddle", "ωB97M-V_tunnelling_factor_at_the_highest_saddle": [1.4, 1.3, 1.2, 1.1]}, "run_times": ["search over shapes, conformers and spins, with the learned potential OrbMol-v2, 4 runs (2 to 17 atoms): 10 to 90 s each on 4 vCPUs (AMD EPYC).", "ωB97X-D3(BJ) relaxations and vibrations, and single points in four functionals, in PySCF (7 atoms): 543 s on 8 vCPUs (AMD EPYC).", "ωB97X-D3(BJ) relaxations and vibrations, and single points in four functionals, in PySCF, 2 runs (2 to 12 atoms): 8 to 201 s each on 4 vCPUs (AMD EPYC).", "ωB97X-D3(BJ) relaxations and vibrations, and single points in four functionals, in PySCF (17 atoms): 2,685 s on 16 vCPUs (AMD EPYC).", "search for a reaction's path, with the learned potential OrbMol-v2, 2 runs (19 atoms): 583 to 720 s each on 16 vCPUs (AMD EPYC).", "ωB97X-D3(BJ) saddle search and vibrations, and single points in four functionals, in PySCF (19 atoms): 2,890 s on 16 vCPUs (AMD EPYC).", "ωB97X-V saddle search and vibrations, and single points in four functionals, in PySCF (19 atoms): 2,240 s on 32 vCPUs (Intel Xeon)."]}